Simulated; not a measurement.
{"material": "Pnna SnWO₄(010) on R-3m NaN₃(01-12)", "family": "junctions of semiconductors and insulators", "design": {"substrate": "NaN3", "film": "SnWO4", "fit": 1}, "method": "One abrupt interface between two stoichiometric slabs in vacuum, at 0 K, with the film strained to the substrate. Indices are on the axes of each space group's standard setting. Each crystal was relaxed beforehand in r²SCAN+rVV10 in VASP. The learned potential PET-MAD ranked its faces and endings, and with D3 chose the arrangement, and but for magnetic metals and some other magnets set the film's thinning and inner displacements and each slab's far face, which DFT holds as they are. r²SCAN+rVV10 in our DFT code (PAW, 480 eV, dipole correction) relaxed up to 6 Å on each side of the interface, and the same atoms of each slab alone, for up to three pairs of endings. The values are those of the pair with the highest work of separation less the cost of its two cuts, which is the potential's less what the bare slabs gain in DFT. Band edges are those of the unstrained bulk crystals in HSE06, plus any spin–orbit shift from r²SCAN in VASP, lined up by the atoms' potentials in each slab's middle, and followed to the interface along any field there.", "check_against_measurements": {"summary": "The valence offsets were compared with published measurements on 103 pairs, whatever face was measured, and the conduction offsets on 40, many of them derived from measured gaps. They were 0.91 and 0.93 eV off (root mean square). Half of the valence offsets were within 0.38 eV, but 19 missed by over 1 eV, and the worst by 3.9 eV. Sorted afterwards, those with a face that is said to be made neutral by a partly filled plane, or with a warning of a field, did no better than predicting no change, and those with a gap of over 6 eV were about 1.2 eV off. The work and the dipole are unchecked. About a fifth of the library was added after this comparison: most of its magnets, ordered alloys and semimetals, every crystal of over 24 atoms, and those with Pr, Nd or a noble gas.", "properties": {"valence offset": {"bar": "missed, with a mean error in a change of 0.92 eV, against a bar of 0.35 and 1.76 for predicting no change", "least_change_taken_as_resolved": "0.95 eV"}, "conduction offset": {"bar": "missed, with a mean error in a change of 0.70 eV, against a bar of 0.35 and 1.42 for predicting no change", "least_change_taken_as_resolved": "0.95 eV"}}}, "known_limit": "Our DFT code often warns that a k-mesh, which is shifted off Γ, lacks the crystal's symmetry. For 107 bulk crystals with that warning, the HSE06 gaps were within 0.1 eV of VASP's. Its effect on the slabs is untested.", "warnings": ["Nothing tests how far the two crystals would react in time, or whether this interface could be grown. Other faces, endings or oxygen contents can give very different values."], "caution": "Some of these results are doubtful; see the notes after them.", "substrate": {"formula": "NaN3", "space_group": "R-3m", "lattice_lengths_A": [3.551, 3.551, 15.253], "face": "(01-12)", "cells_in_the_ending": 1, "outer_planes_before_relaxing": "N, NaN at 0.4 Å, N at 0.9 Å, N at 2.9 Å", "on_the_relaxed_bare_face": "each element's outermost atom lies at a depth of 0.0 Å for N and 0.3 Å for Na", "hse06_gap_eV": 5.24, "r2scan_rvv10_gap_without_spin_orbit_coupling_eV": 4.34, "spin_orbit_coupling_included": false, "bare_ionisation_energy_eV": 5.93, "bare_electron_affinity_eV": 0.69}, "film": {"formula": "SnWO4", "space_group": "Pnna", "lattice_lengths_A": [5.564, 11.667, 4.98], "face": "(010)", "cells_in_the_ending": 1, "outer_planes_before_relaxing": "Sn, O₂ at 1.2 Å, O₂ at 2.4 Å, W₂ at 2.9 Å (the cut goes through a plane of Sn₂, and leaves it partly filled, with Sn)", "on_the_relaxed_bare_face": "each element's outermost atom lies at a depth of 0.0 Å for Sn, 0.9 Å for O and 2.6 Å for W", "note": "The lattice lengths are the unstrained crystal's, and the bare levels the strained film's.", "hse06_gap_eV": 1.78, "r2scan_rvv10_gap_without_spin_orbit_coupling_eV": 1.25, "spin_orbit_coupling_included": true, "bare_ionisation_energy_eV": 5.34, "bare_electron_affinity_eV": 3.56}, "fit": "3 cells of SnWO₄(010) on 4 of NaN₃(01-12), with [100] along [01-1-1], in 77.9 Å² and 256 atoms; the film is strained by −1.5% and −4.9% in the plane and +3.0% along its normal", "values": {"valence_offset_eV": 1.03, "conduction_offset_eV": -2.43, "work_of_separation_J_per_m2": 0.2, "shortest_distance_across_A": 3.13, "interface_dipole_eV": 0.44, "alignment": "straddling (type I), with the lower conduction edge in SnWO₄ and the higher valence edge in SnWO₄"}, "standard_errors": {}, "definitions": {"valence_offset_eV": "The film's valence edge less the substrate's.", "conduction_offset_eV": "The film's conduction edge less the substrate's.", "work_of_separation_J_per_m2": "The energy to part the interface into two relaxed slabs, with the film still strained.", "shortest_distance_across_A": "The shortest distance between an atom of the substrate and one of the film.", "interface_dipole_eV": "How far joining raises the film's levels against the substrate's, from where a common vacuum level puts them."}, "search": ["the learned potential PET-MAD, with D3's dispersion, relaxed 32 placings, and has a work of separation of 0.21 J/m² for this one", "NaN₃ ends, before relaxing and in one cell of its face, in N, NaN at 0.4 Å, N at 0.9 Å, N at 2.9 Å", "SnWO₄ ends, before relaxing and in one cell of its face, in Sn, O₂ at 1.2 Å, O₂ at 2.4 Å, W₂ at 2.9 Å (the cut goes through a plane of Sn₂, and leaves it partly filled, with Sn)"], "other_endings": [], "bonding": "shortest distance across 3.13 Å (Sn–N, the film's atom first); contacts within 1.17 times their covalent radii and 0.7 Å of both atoms' shortest: none", "structure": {"cell_A": [[0.0, 5.482, 0.0], [-14.206, 0.0, 0.0], [0.0, 0.0, 57.6]], "symbols": "N Na N N N Na N N N Na N N N Na N N N Na N N N Na N N N Na N N N Na N N N Na N N N Na N N N Na N N N Na N N N Na N N N Na N N N Na N N N Na N N N Na N N N Na N N N Na N N N Na N N N Na N N N Na N N N Na N N N Na N N N Na N N N Na N N N Na N N N Na N N Sn O O O O W W O O O O Sn Sn O O O O W W O O O O Sn Sn O O O O W W O O O O Sn Sn O O O O W W O O O O Sn Sn O O O O W W O O O O Sn Sn O O O O W W O O O O Sn Sn O O O O W W O O O O Sn Sn O O O O W W O O O O Sn Sn O O O O W W O O O O Sn Sn O O O O W W O O O O Sn Sn O O O O W W O O O O Sn Sn O O O O W W O O O O Sn", "substrate_atoms": 112, "positions_from_the_learned_potential_A": [[-8.89, 2.36, 7.04], [-10.66, 3.95, 7.37], [-8.89, 1.23, 7.33], [-8.88, 0.09, 7.62], [-10.67, 3.57, 9.81], [-8.88, 5.21, 10.15], [-10.66, 2.47, 10.2], [-10.65, 1.36, 10.58], [-8.88, 4.72, 12.59], [-10.65, 0.88, 13.03], [-8.88, 3.62, 13.03], [-8.88, 2.53, 13.47], [-10.65, 0.38, 15.44], [-8.88, 2.03, 15.88], [-10.65, 4.77, 15.88], [-10.65, 3.68, 16.32], [-8.88, 1.53, 18.29], [-10.65, 3.18, 18.73], [-8.88, 0.44, 18.73], [-8.88, 4.83, 19.18], [-10.67, 2.7, 21.17], [-8.88, 4.32, 21.61], [-10.65, 1.59, 21.56], [-10.63, 0.49, 21.95], [-8.92, 3.87, 24.09], [-10.66, 0.04, 24.38], [-8.92, 2.74, 24.42], [-8.91, 1.63, 24.77], [-5.34, 2.36, 7.04], [-7.11, 3.95, 7.37], [-5.34, 1.23, 7.33], [-5.33, 0.09, 7.62], [-7.11, 3.57, 9.81], [-5.33, 5.21, 10.15], [-7.11, 2.47, 10.2], [-7.1, 1.36, 10.58], [-5.33, 4.72, 12.59], [-7.1, 0.88, 13.03], [-5.33, 3.62, 13.03], [-5.33, 2.53, 13.47], [-7.1, 0.38, 15.44], [-5.33, 2.03, 15.88], [-7.1, 4.77, 15.88], [-7.1, 3.68, 16.32], [-5.33, 1.53, 18.29], [-7.1, 3.18, 18.73], [-5.33, 0.44, 18.73], [-5.33, 4.83, 19.18], [-7.11, 2.66, 21.19], [-5.34, 4.31, 21.64], [-7.1, 1.57, 21.62], [-7.08, 0.49, 22.05], [-5.31, 3.88, 24.18], [-7.12, 0.02, 24.49], [-5.33, 2.77, 24.57], [-5.37, 1.67, 24.99], [-1.79, 2.36, 7.04], [-3.56, 3.95, 7.37], [-1.79, 1.23, 7.33], [-1.78, 0.09, 7.62], [-3.56, 3.57, 9.81], [-1.78, 5.21, 10.15], [-3.56, 2.47, 10.2], [-3.55, 1.36, 10.58], [-1.78, 4.72, 12.59], [-3.55, 0.88, 13.03], [-1.78, 3.62, 13.03], [-1.78, 2.53, 13.47], [-3.55, 0.38, 15.44], [-1.78, 2.03, 15.88], [-3.55, 4.77, 15.88], [-3.55, 3.68, 16.32], [-1.78, 1.53, 18.29], [-3.55, 3.18, 18.73], [-1.78, 0.44, 18.73], [-1.78, 4.83, 19.18], [-3.56, 2.68, 21.18], [-1.8, 4.34, 21.59], [-3.57, 1.59, 21.61], [-3.58, 0.51, 22.05], [-1.77, 3.91, 24.05], [-3.57, 0.07, 24.47], [-1.76, 2.8, 24.4], [-1.76, 1.7, 24.81], [-12.44, 2.36, 7.04], [-0.01, 3.95, 7.37], [-12.44, 1.23, 7.33], [-12.44, 0.09, 7.62], [-0.01, 3.57, 9.81], [-12.43, 5.21, 10.15], [-0.0, 2.47, 10.2], [-14.2, 1.36, 10.58], [-12.43, 4.72, 12.59], [-14.21, 0.88, 13.03], [-12.43, 3.62, 13.03], [-12.43, 2.53, 13.47], [-14.21, 0.38, 15.44], [-12.43, 2.03, 15.88], [-14.21, 4.77, 15.88], [-14.21, 3.68, 16.32], [-12.43, 1.53, 18.29], [-14.21, 3.18, 18.73], [-12.43, 0.44, 18.73], [-12.43, 4.83, 19.18], [-0.02, 2.7, 21.16], [-12.44, 4.35, 21.57], [-0.03, 1.6, 21.57], [-0.03, 0.51, 21.97], [-12.47, 3.92, 24.02], [-0.01, 0.07, 24.41], [-12.45, 2.78, 24.28], [-12.42, 1.66, 24.6], [-9.77, 0.86, 50.56], [-6.64, 5.48, 49.62], [-10.42, 2.64, 49.65], [-8.28, 3.8, 48.51], [-8.88, 0.98, 48.58], [-9.7, 2.88, 47.97], [-7.37, 0.09, 47.93], [-5.97, 4.25, 47.36], [-11.2, 1.52, 47.36], [-8.12, 5.15, 46.23], [-9.01, 2.38, 46.27], [-9.67, 0.54, 45.02], [-7.49, 3.28, 45.01], [-9.01, 4.14, 43.75], [-8.16, 1.41, 43.75], [-10.98, 5.35, 42.62], [-6.19, 2.61, 42.62], [-7.4, 1.17, 42.02], [-9.77, 3.91, 42.02], [-8.57, 5.37, 41.42], [-8.6, 2.62, 41.42], [-10.53, 4.14, 40.3], [-6.63, 1.39, 40.3], [-9.86, 0.55, 39.01], [-7.3, 3.29, 39.01], [-6.64, 5.17, 37.73], [-10.53, 2.42, 37.73], [-8.61, 3.96, 36.61], [-8.55, 1.22, 36.61], [-9.76, 2.65, 36.01], [-7.4, 5.39, 36.01], [-6.2, 3.95, 35.41], [-10.97, 1.21, 35.41], [-8.17, 5.17, 34.29], [-9.0, 2.44, 34.28], [-9.67, 0.54, 33.0], [-7.49, 3.28, 32.99], [-9.03, 4.16, 31.78], [-8.15, 1.45, 31.74], [-11.19, 5.04, 30.64], [-5.95, 2.3, 30.66], [-7.46, 0.95, 30.03], [-9.78, 3.73, 30.08], [-8.88, 0.03, 29.5], [-8.25, 2.85, 29.46], [-10.48, 3.83, 28.38], [-6.75, 1.2, 28.36], [-7.36, 2.99, 27.46], [-0.3, 0.86, 50.56], [-11.37, 5.48, 49.62], [-0.95, 2.64, 49.65], [-13.02, 3.8, 48.51], [-13.62, 0.98, 48.58], [-0.23, 2.88, 47.97], [-12.1, 0.09, 47.93], [-10.7, 4.25, 47.36], [-1.73, 1.52, 47.36], [-12.86, 5.15, 46.23], [-13.74, 2.38, 46.27], [-0.2, 0.54, 45.02], [-12.23, 3.28, 45.01], [-13.74, 4.14, 43.75], [-12.9, 1.41, 43.75], [-1.51, 5.35, 42.62], [-10.92, 2.61, 42.62], [-12.13, 1.17, 42.02], [-0.3, 3.91, 42.02], [-13.31, 5.37, 41.42], [-13.33, 2.62, 41.42], [-1.06, 4.14, 40.3], [-11.37, 1.39, 40.3], [-0.39, 0.55, 39.01], [-12.03, 3.29, 39.01], [-11.37, 5.17, 37.73], [-1.06, 2.42, 37.73], [-13.35, 3.96, 36.61], [-13.29, 1.22, 36.61], [-0.29, 2.65, 36.01], [-12.13, 5.39, 36.01], [-10.93, 3.95, 35.41], [-1.5, 1.21, 35.41], [-12.9, 5.17, 34.29], [-13.73, 2.44, 34.28], [-0.2, 0.54, 33.0], [-12.23, 3.28, 32.99], [-13.78, 4.16, 31.79], [-12.87, 1.43, 31.75], [-1.73, 5.05, 30.63], [-10.67, 2.3, 30.65], [-12.19, 0.94, 30.04], [-0.33, 3.74, 30.09], [-13.61, 0.02, 29.5], [-12.99, 2.85, 29.49], [-1.02, 3.81, 28.38], [-11.5, 1.21, 28.36], [-12.16, 3.01, 27.49], [-5.03, 0.86, 50.56], [-1.9, 5.48, 49.62], [-5.68, 2.64, 49.65], [-3.55, 3.8, 48.51], [-4.15, 0.98, 48.58], [-4.97, 2.88, 47.97], [-2.63, 0.09, 47.93], [-1.23, 4.25, 47.36], [-6.47, 1.52, 47.36], [-3.39, 5.15, 46.23], [-4.27, 2.38, 46.27], [-4.93, 0.54, 45.02], [-2.76, 3.28, 45.01], [-4.27, 4.14, 43.75], [-3.42, 1.41, 43.75], [-6.25, 5.35, 42.62], [-1.45, 2.61, 42.62], [-2.66, 1.17, 42.02], [-5.03, 3.91, 42.02], [-3.84, 5.37, 41.42], [-3.86, 2.62, 41.42], [-5.8, 4.14, 40.3], [-1.9, 1.39, 40.3], [-5.13, 0.55, 39.01], [-2.56, 3.29, 39.01], [-1.9, 5.17, 37.73], [-5.79, 2.42, 37.73], [-3.88, 3.96, 36.61], [-3.82, 1.22, 36.61], [-5.03, 2.65, 36.01], [-2.66, 5.39, 36.01], [-1.46, 3.95, 35.41], [-6.23, 1.21, 35.41], [-3.43, 5.17, 34.29], [-4.26, 2.44, 34.28], [-4.93, 0.54, 33.0], [-2.76, 3.28, 32.99], [-4.31, 4.16, 31.81], [-3.4, 1.44, 31.75], [-6.47, 5.05, 30.65], [-1.21, 2.3, 30.65], [-2.72, 0.96, 30.04], [-5.06, 3.74, 30.1], [-4.15, 0.03, 29.52], [-3.52, 2.86, 29.5], [-5.73, 3.82, 28.4], [-2.06, 1.21, 28.34], [-2.7, 3.02, 27.48]], "relaxed_positions_A": [[-8.89, 2.36, 7.04], [-10.66, 3.95, 7.37], [-8.89, 1.23, 7.33], [-8.88, 0.09, 7.62], [-10.67, 3.57, 9.81], [-8.88, 5.21, 10.15], [-10.66, 2.47, 10.2], [-10.65, 1.36, 10.58], [-8.88, 4.72, 12.59], [-10.65, 0.88, 13.03], [-8.88, 3.62, 13.03], [-8.88, 2.53, 13.47], [-10.65, 0.38, 15.44], [-8.88, 2.03, 15.88], [-10.65, 4.77, 15.88], [-10.65, 3.68, 16.32], [-8.88, 1.53, 18.29], [-10.65, 3.18, 18.73], [-8.88, 0.44, 18.73], [-8.88, 4.83, 19.18], [-10.67, 2.7, 21.19], [-8.87, 4.33, 21.61], [-10.64, 1.59, 21.56], [-10.63, 0.48, 21.94], [-8.9, 3.91, 24.1], [-10.66, 0.06, 24.38], [-8.92, 2.77, 24.4], [-8.92, 1.65, 24.72], [-5.34, 2.36, 7.04], [-7.11, 3.95, 7.37], [-5.34, 1.23, 7.33], [-5.33, 0.09, 7.62], [-7.11, 3.57, 9.81], [-5.33, 5.21, 10.15], [-7.11, 2.47, 10.2], [-7.1, 1.36, 10.58], [-5.33, 4.72, 12.59], [-7.1, 0.88, 13.03], [-5.33, 3.62, 13.03], [-5.33, 2.53, 13.47], [-7.1, 0.38, 15.44], [-5.33, 2.03, 15.88], [-7.1, 4.77, 15.88], [-7.1, 3.68, 16.32], [-5.33, 1.53, 18.29], [-7.1, 3.18, 18.73], [-5.33, 0.44, 18.73], [-5.33, 4.83, 19.18], [-7.1, 2.67, 21.19], [-5.33, 4.32, 21.64], [-7.09, 1.58, 21.62], [-7.08, 0.49, 22.06], [-5.31, 3.9, 24.17], [-7.12, 0.05, 24.5], [-5.34, 2.79, 24.57], [-5.38, 1.7, 24.99], [-1.79, 2.36, 7.04], [-3.56, 3.95, 7.37], [-1.79, 1.23, 7.33], [-1.78, 0.09, 7.62], [-3.56, 3.57, 9.81], [-1.78, 5.21, 10.15], [-3.56, 2.47, 10.2], [-3.55, 1.36, 10.58], [-1.78, 4.72, 12.59], [-3.55, 0.88, 13.03], [-1.78, 3.62, 13.03], [-1.78, 2.53, 13.47], [-3.55, 0.38, 15.44], [-1.78, 2.03, 15.88], [-3.55, 4.77, 15.88], [-3.55, 3.68, 16.32], [-1.78, 1.53, 18.29], [-3.55, 3.18, 18.73], [-1.78, 0.44, 18.73], [-1.78, 4.83, 19.18], [-3.55, 2.68, 21.19], [-1.8, 4.35, 21.6], [-3.57, 1.59, 21.63], [-3.59, 0.51, 22.08], [-1.76, 3.94, 24.07], [-3.57, 0.09, 24.52], [-1.75, 2.81, 24.4], [-1.75, 1.7, 24.78], [-12.44, 2.36, 7.04], [-0.01, 3.95, 7.37], [-12.44, 1.23, 7.33], [-12.44, 0.09, 7.62], [-0.01, 3.57, 9.81], [-12.43, 5.21, 10.15], [-0.0, 2.47, 10.2], [-14.2, 1.36, 10.58], [-12.43, 4.72, 12.59], [-14.21, 0.88, 13.03], [-12.43, 3.62, 13.03], [-12.43, 2.53, 13.47], [-14.21, 0.38, 15.44], [-12.43, 2.03, 15.88], [-14.21, 4.77, 15.88], [-14.21, 3.68, 16.32], [-12.43, 1.53, 18.29], [-14.21, 3.18, 18.73], [-12.43, 0.44, 18.73], [-12.43, 4.83, 19.18], [-0.01, 2.71, 21.18], [-12.44, 4.36, 21.57], [-0.02, 1.61, 21.57], [-0.04, 0.5, 21.95], [-12.45, 3.96, 24.01], [-0.0, 0.09, 24.4], [-12.44, 2.8, 24.24], [-12.42, 1.67, 24.51], [-9.77, 0.86, 50.53], [-6.64, 5.48, 49.58], [-10.42, 2.64, 49.61], [-8.29, 3.8, 48.47], [-8.89, 0.98, 48.54], [-9.71, 2.88, 47.94], [-7.37, 0.09, 47.9], [-5.97, 4.25, 47.33], [-11.21, 1.52, 47.32], [-8.13, 5.15, 46.2], [-9.01, 2.38, 46.24], [-9.67, 0.54, 44.99], [-7.5, 3.28, 44.98], [-9.01, 4.14, 43.71], [-8.17, 1.41, 43.71], [-10.99, 5.35, 42.59], [-6.19, 2.61, 42.58], [-7.4, 1.17, 41.98], [-9.77, 3.91, 41.98], [-8.58, 5.37, 41.39], [-8.6, 2.62, 41.39], [-10.54, 4.14, 40.26], [-6.64, 1.39, 40.26], [-9.87, 0.55, 38.97], [-7.3, 3.29, 38.97], [-6.64, 5.17, 37.7], [-10.53, 2.42, 37.7], [-8.62, 3.96, 36.58], [-8.56, 1.22, 36.57], [-9.77, 2.65, 35.97], [-7.4, 5.39, 35.97], [-6.2, 3.95, 35.38], [-10.97, 1.21, 35.37], [-8.17, 5.17, 34.25], [-9.0, 2.44, 34.25], [-9.67, 0.54, 32.97], [-7.5, 3.28, 32.96], [-9.03, 4.18, 31.74], [-8.16, 1.46, 31.68], [-11.18, 5.07, 30.59], [-5.95, 2.3, 30.62], [-7.46, 0.97, 29.99], [-9.79, 3.74, 30.04], [-8.86, 0.03, 29.44], [-8.26, 2.86, 29.41], [-10.48, 3.84, 28.33], [-6.75, 1.21, 28.31], [-7.35, 2.99, 27.41], [-0.3, 0.86, 50.53], [-11.38, 5.48, 49.58], [-0.95, 2.64, 49.61], [-13.02, 3.8, 48.47], [-13.62, 0.98, 48.54], [-0.24, 2.88, 47.94], [-12.11, 0.09, 47.9], [-10.71, 4.25, 47.33], [-1.74, 1.52, 47.32], [-12.86, 5.15, 46.2], [-13.75, 2.38, 46.24], [-0.2, 0.54, 44.99], [-12.23, 3.28, 44.98], [-13.75, 4.14, 43.71], [-12.9, 1.41, 43.71], [-1.52, 5.35, 42.59], [-10.93, 2.61, 42.58], [-12.14, 1.17, 41.98], [-0.3, 3.91, 41.98], [-13.31, 5.37, 41.39], [-13.34, 2.62, 41.39], [-1.07, 4.14, 40.26], [-11.37, 1.39, 40.26], [-0.4, 0.55, 38.97], [-12.04, 3.29, 38.97], [-11.38, 5.17, 37.7], [-1.06, 2.42, 37.7], [-13.35, 3.96, 36.58], [-13.29, 1.22, 36.57], [-0.3, 2.65, 35.97], [-12.14, 5.39, 35.97], [-10.94, 3.95, 35.38], [-1.5, 1.21, 35.37], [-12.91, 5.17, 34.25], [-13.74, 2.44, 34.25], [-0.2, 0.54, 32.97], [-12.23, 3.28, 32.96], [-13.77, 4.18, 31.75], [-12.89, 1.46, 31.69], [-1.72, 5.07, 30.6], [-10.67, 2.3, 30.6], [-12.19, 0.96, 29.99], [-0.33, 3.75, 30.05], [-13.6, 0.02, 29.44], [-13.0, 2.87, 29.44], [-1.01, 3.82, 28.34], [-11.51, 1.23, 28.3], [-12.16, 3.04, 27.46], [-5.04, 0.86, 50.53], [-1.91, 5.48, 49.58], [-5.69, 2.64, 49.61], [-3.55, 3.8, 48.47], [-4.15, 0.98, 48.54], [-4.97, 2.88, 47.94], [-2.64, 0.09, 47.9], [-1.24, 4.25, 47.33], [-6.47, 1.52, 47.32], [-3.39, 5.15, 46.2], [-4.28, 2.38, 46.24], [-4.94, 0.54, 44.99], [-2.76, 3.28, 44.98], [-4.28, 4.14, 43.71], [-3.43, 1.41, 43.71], [-6.25, 5.35, 42.59], [-1.46, 2.61, 42.58], [-2.67, 1.17, 41.98], [-5.04, 3.91, 41.98], [-3.84, 5.37, 41.39], [-3.87, 2.62, 41.39], [-5.8, 4.14, 40.26], [-1.9, 1.39, 40.26], [-5.13, 0.55, 38.97], [-2.57, 3.29, 38.97], [-1.91, 5.17, 37.7], [-5.8, 2.42, 37.7], [-3.88, 3.96, 36.58], [-3.82, 1.22, 36.57], [-5.03, 2.65, 35.97], [-2.67, 5.39, 35.97], [-1.47, 3.95, 35.38], [-6.24, 1.21, 35.37], [-3.44, 5.17, 34.25], [-4.27, 2.44, 34.25], [-4.94, 0.54, 32.97], [-2.76, 3.28, 32.96], [-4.3, 4.18, 31.76], [-3.42, 1.46, 31.7], [-6.46, 5.07, 30.6], [-1.21, 2.3, 30.61], [-2.73, 0.97, 30.0], [-5.07, 3.75, 30.06], [-4.13, 0.03, 29.46], [-3.52, 2.87, 29.45], [-5.72, 3.83, 28.34], [-2.06, 1.23, 28.3], [-2.7, 3.03, 27.45]], "largest_force_eV_per_A": 0.068}, "notes_on_the_results": {"warnings": ["The slab of SnWO₄ carries a field, by which its levels are put 0.24 eV lower at the interface than in its middle. The values are less sure for that.", "Alone, the slab of SnWO₄ has states deep in its gap, as a face that isn't fully reconstructed does. Its bare levels, the dipole and the work may therefore be far from a real surface's, and so may the line-up where the crystals hardly bond."]}, "run_times": ["structure search with the learned potential PET-MAD and D3 (256 atoms): 1,553 s on 16 vCPUs (AMD EPYC).", "r²SCAN+rVV10 potentials and edges of a bulk crystal in our DFT code, 2 runs (4 to 24 atoms): 3 to 9 s each on 16 vCPUs (AMD EPYC).", "HSE06 band edges of a bulk crystal in our DFT code (4 atoms): 7 s on 16 vCPUs (AMD EPYC).", "HSE06 band edges of a bulk crystal in our DFT code (24 atoms): 11 s on 60 vCPUs (AMD EPYC).", "r²SCAN+rVV10 relaxation of a slab in our DFT code, 3 runs (112 to 256 atoms): 66 to 2,663 s each on 16 vCPUs (AMD EPYC, Intel Xeon).", "r²SCAN+rVV10 single point of a slab in our DFT code, 3 runs (112 to 256 atoms): 35 to 219 s each on 16 vCPUs (AMD EPYC)."]}